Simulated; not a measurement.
{"series": "Adsorption of substituted benzenes on amorphous Si₃N₄ with 4.3 NH₂ and 4.3 NH per nm²", "what_changes": "the substituent", "about": "These values are gathered from the members' own records, and the series may have further members that aren't given here. A pair of members is compared in the methods that have both. The methods disagree on it if two put it in opposite orders, each by more than any stated margin, and it's otherwise too close to tell if one is within that margin. Signs are counted likewise. A percentage is null where the mean size is within the margin. Agreement between methods doesn't show that they're right.", "quantities": [{"quantity": "adsorption energy, in eV", "methods_and_checks": ["Plane-wave PAW DFT, with one adsorbate in a periodic slab's cell. A learned potential proposed the poses, r²SCAN+rVV10 relaxed the best, and the other functionals took its lowest structure, which they relaxed again on metals and left as it was elsewhere, so another form may be lower in them. Each value is for the lowest structure found in which the adsorbate stays whole, counted from the clean slab and the free adsorbate, and is negative for binding. A member that reacted in every start, or in effect in its lowest structure, is missing. Reactions weren't searched for and no barrier was calculated, so a member with no remark on a lower product may be only metastable too. Members can also differ in their cell, as each one's coverage shows, and unlike surfaces in their slab's thickness and in how fully they're ended."], "members": [{"member": "C6H6", "note": "0.9 per nm²; no bond to the surface; counted from a metastable form of the clean slab; its class is unchecked against measurements", "r²SCAN+rVV10": -0.53, "rev-vdW-DF2": -0.46, "RPBE-D3": -0.56, "HSE06-D3": -0.63, "ωB97M-V": -0.59}, {"member": "aniline", "note": "0.9 per nm²; hydrogen-bonded; counted from a metastable form of the clean slab; its class is unchecked against measurements", "r²SCAN+rVV10": -0.89, "rev-vdW-DF2": -0.81, "RPBE-D3": -0.92, "HSE06-D3": -0.97, "ωB97M-V": -0.92}, {"member": "PhSH", "note": "0.9 per nm²; hydrogen-bonded; counted from a metastable form of the clean slab; its class is unchecked against measurements", "r²SCAN+rVV10": -0.82, "rev-vdW-DF2": -0.75, "RPBE-D3": -0.84, "HSE06-D3": -0.98, "ωB97M-V": -0.81}, {"member": "benzaldehyde", "note": "0.9 per nm²; hydrogen-bonded; counted from a metastable form of the clean slab; the search also met a lower product of a reaction, at -1.45 eV in r²SCAN+rVV10; its class is unchecked against measurements", "r²SCAN+rVV10": -0.82, "rev-vdW-DF2": -0.71, "RPBE-D3": -0.79, "HSE06-D3": -0.87, "ωB97M-V": -0.86}], "agreement": {"margin": 0.05, "all methods": {"on_each_member's_sign": {"agree": 4, "disagree": 0}, "on_each_pair's_order": {"agree": 4, "disagree": 0, "too_close_to_tell": 2}}, "rev-vdW-DF2 against r²SCAN+rVV10": {"on_each_member's_sign": {"agree": 4, "disagree": 0}, "on_each_pair's_order": {"agree": 5, "disagree": 0, "too_close_to_tell": 1}, "mean_difference": 0.0825, "mean_absolute_difference_as_percent_of_the_mean_size": 10.8, "mean_absolute_difference_in_changes_between_members_as_percent_of_their_mean_size": 12.0}, "RPBE-D3 against r²SCAN+rVV10": {"on_each_member's_sign": {"agree": 4, "disagree": 0}, "on_each_pair's_order": {"agree": 5, "disagree": 0, "too_close_to_tell": 1}, "mean_difference": -0.0125, "mean_absolute_difference_as_percent_of_the_mean_size": 3.6, "mean_absolute_difference_in_changes_between_members_as_percent_of_their_mean_size": 17.6}, "HSE06-D3 against r²SCAN+rVV10": {"on_each_member's_sign": {"agree": 4, "disagree": 0}, "on_each_pair's_order": {"agree": 4, "disagree": 0, "too_close_to_tell": 2}, "mean_difference": -0.0975, "mean_absolute_difference_as_percent_of_the_mean_size": 12.7, "mean_absolute_difference_in_changes_between_members_as_percent_of_their_mean_size": 32.4}, "ωB97M-V against r²SCAN+rVV10": {"on_each_member's_sign": {"agree": 4, "disagree": 0}, "on_each_pair's_order": {"agree": 5, "disagree": 0, "too_close_to_tell": 1}, "mean_difference": -0.03, "mean_absolute_difference_as_percent_of_the_mean_size": 4.6, "mean_absolute_difference_in_changes_between_members_as_percent_of_their_mean_size": 20.4}}}]}